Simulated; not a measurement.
{"title": "Ordered monolayers of R–Si(OH)₃ (R = butyl) on 4H-SiC(0001), with one OH on each top Si atom", "method": "Plane-wave PAW DFT in VASP 6.6.1, at 0 K with no vibrations. rev-vdW-DF2 relaxed the structures, and r²SCAN+rVV10, optB88-vdW and BEEF-vdW are single points on those. The three vdW-DFs use VASP's recommended PAW datasets at 500 eV, and r²SCAN+rVV10 harder ones at 600 eV. The single points have real-space projectors, a dipole correction and on a metal a finer mesh of k-points than the relaxations. Smearing is Gaussian, of 0.15 eV on a metal and otherwise 0.03, and energies are extrapolated to none. At each density, rigid molecules with extended chains were packed from random starts, the learned potential PET-MAD-S with D3 relaxed and varied the best of those, and DFT relaxed the lowest few. The free molecule is the lowest of up to four conformers, with its chain extended.", "known_errors": "This kind of calculation missed our marks against measured monolayers, each of which was compared at its measured density, or else at the one with the lowest energy per molecule. For 33 layers the change of work function was off by 0.5 to 0.6 eV (69 to 87%, by the functional), mostly too negative, which is about as poor as guessing one value. Only 8 of those were measured from a clean face, and there rev-vdW-DF2 was off by 0.4 eV (56%). The tilts of 22 were off by 23° (109%), mostly too large. The thicknesses of 13 were off by 18%, and the densities of 18 by 19%, both mostly too small. The energies are unchecked. A second, harder search of 55 random layers found a packing over 0.1 eV lower for 3 of them, by up to 0.3 eV (16%). It moved their changes of work function, which depend strongly on the packing, by about 0.14 eV (12%) on average, and by up to 1.6 eV. Finer k-points moved 16 layers' energies by at most 0.02 eV (0.3% on average). The layer is a perfect crystal with at most three molecules in its cell, on a flat face. So small a cell can space the heads unevenly, which overstates a layer's crowding. A real layer has disordered chains, domains and pinholes, and may rebuild the face, as thiolates do on Cu, Ag and Au by binding adatoms. The search started from the stated form of the head, with acidic protons free to move, so another form may be lower. No barrier to forming the layer, or to its falling apart, was calculated. The energies leave out the entropy that a gas loses on binding, and any solvent, so they don't by themselves say which density forms. Its silanols aren't condensed with each other, as a real silane layer's partly are.", "face": {"name": "4H-SiC(0001), with one OH on each top Si atom", "made": "The slab was cut from the bulk crystal, with 4 bilayers and an H-capped back. The lowest bilayer and its H are held. The best arrangements from annealing with the learned potential PET-MAD-S were at most 0.01 eV lower in DFT. It keeps the lattice constants of r²SCAN+rVV10, and was relaxed again in each layer's own cell.", "reference": "In some cells the clean face takes another form, which in rev-vdW-DF2 lowers its energy by 0.17 eV per nm², and changes its work function by +0.25 eV. The energies and changes of work function all count from that form, whose gain per area and vacuum level are from runs in one such cell.", "caveat": "The full, ordered layer is an idealised ending. It ends on a hexagonally stacked bilayer, which is one of this polytype's two sorts of terrace."}, "molecule": {"formula": "C₄H₁₂O₃Si", "smiles": "O[Si](O)(O)CCCC", "R": "butyl"}, "equation": "O–H* + R–Si(OH)₃ → O–Si(OH)₂R* + H₂O", "notation": "* marks what is on the face, and a negative energy is downhill from the clean face and the gas. A tilt is from the face's normal, and the thickness runs from the clean face's highest atom to each molecule's highest, both other than H, and is averaged over the cell's molecules. The change of work function is that of the vacuum level over the face, against that under the slab. It leaves out band bending.", "layers": [{"molecules_per_nm²": 4.88, "area_per_molecule_Å²": 20.5, "molecules_in_the_cell": 2, "k_points": "2×3", "energy_of_the_equation_per_molecule_eV": {"rev-vdW-DF2": -0.07, "r²SCAN+rVV10": -0.15, "optB88-vdW": -0.29, "BEEF-vdW": 0.55}, "energy_per_area_in_rev-vdW-DF2_eV_per_nm²": -0.4, "change_of_work_function_eV": {"rev-vdW-DF2": -0.54, "r²SCAN+rVV10": -0.51, "optB88-vdW": -0.54, "BEEF-vdW": -0.52}, "tilt_of_each_tail_degrees": [4, 19], "thickness_Å": 6.8, "gauche_bonds_within_the_cell's_tails": 0, "each_molecule's_bonds_to_the_face_Å": ["Si–O 1.64", "Si–O 1.65"], "packings_relaxed_with_the_potential": 80, "DFT's_other_packings_above_it_eV_per_molecule": [0.0, 0.04]}, {"molecules_per_nm²": 4.07, "area_per_molecule_Å²": 24.6, "molecules_in_the_cell": 1, "k_points": "4×4", "energy_of_the_equation_per_molecule_eV": {"rev-vdW-DF2": -0.59, "r²SCAN+rVV10": -0.69, "optB88-vdW": -0.83, "BEEF-vdW": -0.15}, "energy_per_area_in_rev-vdW-DF2_eV_per_nm²": -2.4, "change_of_work_function_eV": {"rev-vdW-DF2": 0.56, "r²SCAN+rVV10": 0.59, "optB88-vdW": 0.57, "BEEF-vdW": 0.57}, "tilt_of_each_tail_degrees": [21], "thickness_Å": 6.4, "gauche_bonds_within_the_cell's_tails": 0, "each_molecule's_bonds_to_the_face_Å": ["Si–O 1.66"], "packings_relaxed_with_the_potential": 79, "DFT's_other_packings_above_it_eV_per_molecule": [0.01, 0.03]}, {"molecules_per_nm²": 3.49, "area_per_molecule_Å²": 28.7, "molecules_in_the_cell": 2, "k_points": "2×3", "energy_of_the_equation_per_molecule_eV": {"rev-vdW-DF2": -0.64, "r²SCAN+rVV10": -0.69, "optB88-vdW": -0.85, "BEEF-vdW": -0.22}, "energy_per_area_in_rev-vdW-DF2_eV_per_nm²": -2.2, "change_of_work_function_eV": {"rev-vdW-DF2": -0.35, "r²SCAN+rVV10": -0.34, "optB88-vdW": -0.36, "BEEF-vdW": -0.34}, "tilt_of_each_tail_degrees": [18, 26], "thickness_Å": 6.3, "gauche_bonds_within_the_cell's_tails": 0, "each_molecule's_bonds_to_the_face_Å": ["Si–O 1.66", "Si–O 1.63"], "packings_relaxed_with_the_potential": 80, "DFT's_other_packings_above_it_eV_per_molecule": [0.0, 0.04]}], "between_the_densities": {"molecules_per_nm²_with_the_lowest_energy_per_molecule": {"rev-vdW-DF2": 3.49, "r²SCAN+rVV10": 3.49, "optB88-vdW": 3.49, "BEEF-vdW": 3.49}, "one_density_is_within_0.05_eV_of_the_lowest_in_every_method": true, "energy_of_each_added_molecule_eV": {"from 3.49 to 4.07 per nm²": {"rev-vdW-DF2": -0.3, "r²SCAN+rVV10": -0.6, "optB88-vdW": -0.7, "BEEF-vdW": 0.2}, "from 4.07 to 4.88 per nm²": {"rev-vdW-DF2": 2.5, "r²SCAN+rVV10": 2.5, "optB88-vdW": 2.4, "BEEF-vdW": 4.1}}, "note": "An added molecule's energy is a small difference between two layers, which magnifies their errors several times."}, "structure_of_one_layer": {"molecules_per_nm²": 4.07, "cell_Å": [[-2.663, -4.612, 0.0], [2.663, -4.612, 0.0], [0.0, 0.0, 42.0]], "atoms_Å": ["C 0.00 -6.15 2.10 held", "H 0.00 -6.15 1.00 held", "Si 0.89 -4.61 2.73 held", "C 0.89 -4.61 4.62", "Si -0.00 -6.15 5.26", "C -0.00 -6.15 7.16", "Si -0.88 -1.54 7.79", "C -0.88 -1.54 9.68", "Si 0.00 -6.15 10.28", "O -0.02 -6.11 11.95", "H 0.13 -5.18 12.25", "C 0.00 -3.08 2.10 held", "H 0.00 -3.07 1.00 held", "Si 0.89 -1.54 2.73 held", "C 0.89 -1.54 4.63", "Si 0.00 -3.08 5.26", "C 0.00 -3.08 7.15", "Si -0.88 -7.69 7.80", "C -0.88 -7.69 9.71", "Si -0.00 -3.08 10.30", "O -0.03 -3.22 11.96", "H 0.48 -2.59 12.54", "C 0.00 -0.00 2.10 held", "H 0.00 0.00 1.00 held", "Si -1.78 -3.08 2.73 held", "C -1.77 -3.07 4.63", "Si -0.00 0.00 5.26", "C -2.66 -4.61 7.15", "Si -0.89 -4.61 7.79", "C -0.90 -4.61 9.69", "Si -2.67 -4.63 10.34", "O -2.77 -4.71 11.98", "Si 2.69 -4.78 13.64", "O 3.46 -6.22 13.99", "O 3.52 -3.43 14.07", "C 1.17 -4.85 14.68", "C 1.44 -4.35 16.11", "C 0.18 -4.35 16.97", "C 0.42 -3.79 18.37", "H 4.43 -6.30 13.91", "H 4.03 -3.07 13.30", "H 0.35 -4.24 14.27", "H 0.83 -5.90 14.73", "H 2.22 -4.98 16.59", "H 1.85 -3.32 16.08", "H -0.22 -5.38 17.04", "H -0.60 -3.75 16.46", "H -0.50 -3.80 18.98", "H 1.18 -4.38 18.91", "H 0.78 -2.75 18.32"]}, "run_times": ["rev-vdW-DF2 relaxation of a molecule in VASP, with the learned potential PET-MAD-S choosing the steps, 2 runs (20 atoms): 282 to 337 s each on 32 vCPUs (AMD EPYC).", "single points of a molecule in VASP, in rev-vdW-DF2, optB88-vdW, BEEF-vdW (20 atoms): 287 s on 32 vCPUs (AMD EPYC).", "single points of a molecule in VASP, in r²SCAN+rVV10 (20 atoms): 212 s on 32 vCPUs (Intel Xeon).", "rev-vdW-DF2 relaxation of a molecule in VASP, with the learned potential PET-MAD-S choosing the steps (3 atoms): 206 s on 8 vCPUs (AMD EPYC).", "single points of a molecule in VASP, in rev-vdW-DF2, optB88-vdW, BEEF-vdW (3 atoms): 410 s on 8 vCPUs (AMD EPYC).", "single points of a molecule in VASP, in r²SCAN+rVV10 (3 atoms): 295 s on 8 vCPUs (AMD EPYC).", "search over packings with the learned potential PET-MAD-S and D3, 2 runs (89 to 111 atoms): 591 to 736 s each on 32 vCPUs (AMD EPYC, Intel Xeon).", "rev-vdW-DF2 relaxation in VASP, with the learned potential PET-MAD-S choosing the steps, 10 runs (55 to 111 atoms): 222 to 564 s each on 32 vCPUs (AMD EPYC, Intel Xeon).", "single points in VASP, in rev-vdW-DF2, optB88-vdW, BEEF-vdW, 4 runs (55 to 111 atoms): 219 to 530 s each on 32 vCPUs (AMD EPYC, Intel Xeon).", "single points in VASP, in r²SCAN+rVV10, 6 runs (33 to 111 atoms): 235 to 617 s each on 32 vCPUs (AMD EPYC, Intel Xeon).", "single points in VASP, in rev-vdW-DF2, with spin, 2 runs (89 to 111 atoms): 245 to 421 s each on 32 vCPUs (AMD EPYC, Intel Xeon).", "search over packings with the learned potential PET-MAD-S and D3 (50 atoms): 228 s on 16 vCPUs (AMD EPYC).", "rev-vdW-DF2 relaxation in VASP, with the learned potential PET-MAD-S choosing the steps, 5 runs (33 to 50 atoms): 314 to 978 s each on 16 vCPUs (AMD EPYC, Intel Xeon).", "single points in VASP, in rev-vdW-DF2, optB88-vdW, BEEF-vdW, 2 runs (33 to 50 atoms): 557 to 600 s each on 16 vCPUs (AMD EPYC).", "single points in VASP, in rev-vdW-DF2, with spin (50 atoms): 440 s on 16 vCPUs (AMD EPYC)."]}